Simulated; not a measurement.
{"series": "Adsorption of EtSH on GaN(0001)", "what_changes": "how the surface is ended", "about": "These values are gathered from the members' own records, and the series may have further members that aren't given here. A pair of members is compared in the methods that have both. The methods disagree on it if two put it in opposite orders, each by more than any stated margin, and it's otherwise too close to tell if one is within that margin. Signs are counted likewise. A percentage is null where the mean size is within the margin. Agreement between methods doesn't show that they're right.", "quantities": [{"quantity": "adsorption energy, in eV", "methods_and_checks": ["Plane-wave PAW DFT, with one adsorbate in a periodic slab's cell. A learned potential proposed the poses, r²SCAN+rVV10 relaxed the best, and the other functionals took its lowest structure, which they relaxed again on metals and left as it was elsewhere, so another form may be lower in them. Each value is for the lowest structure found in which the adsorbate stays whole, counted from the clean slab and the free adsorbate, and is negative for binding. A member that reacted in every start, or in effect in its lowest structure, is missing. Reactions weren't searched for and no barrier was calculated, so a member with no remark on a lower product may be only metastable too. Members can also differ in their cell, as each one's coverage shows, and unlike surfaces in their slab's thickness and in how fully they're ended."], "members": [{"member": "GaN(0001), with three Cl for every four top Ga atoms", "note": "1.0 per nm²; no bond to the surface; its class is unchecked against measurements", "r²SCAN+rVV10": -0.28, "rev-vdW-DF2": -0.26, "RPBE-D3": -0.27, "HSE06-D3": -0.34, "ωB97M-V": -0.32}, {"member": "GaN(0001), with three F for every four top Ga atoms", "note": "1.0 per nm²; S bonded to the surface's Ga at 2.36 Å, hydrogen-bonded, with 4 Ga–F bonds of the slab opened; its class is unchecked against measurements", "r²SCAN+rVV10": -1.91, "rev-vdW-DF2": -1.68, "RPBE-D3": -1.78, "HSE06-D3": -2.01, "ωB97M-V": -1.81}, {"member": "GaN(0001), with H on three in four of the top Ga atoms", "note": "1.0 per nm²; S bonded to the surface's Ga at 2.46 Å; its class is unchecked against measurements", "r²SCAN+rVV10": -1.44, "rev-vdW-DF2": -1.27, "RPBE-D3": -1.29, "HSE06-D3": -1.54, "ωB97M-V": -1.42}, {"member": "GaN(0001), with NH₂ on three in four of the top Ga atoms and NH₃ on the rest", "note": "1.0 per nm²; hydrogen-bonded; its class is unchecked against measurements", "r²SCAN+rVV10": -0.4, "rev-vdW-DF2": -0.34, "RPBE-D3": -0.4, "HSE06-D3": -0.42, "ωB97M-V": -0.4}, {"member": "GaN(0001), with OH on three in four of the top Ga atoms and H₂O on the rest", "note": "1.0 per nm²; hydrogen-bonded; counted from a metastable form of the clean slab; its class is unchecked against measurements", "r²SCAN+rVV10": -0.53, "rev-vdW-DF2": -0.48, "RPBE-D3": -0.49, "HSE06-D3": -0.56, "ωB97M-V": -0.47}], "agreement": {"margin": 0.05, "all methods": {"on_each_member's_sign": {"agree": 5, "disagree": 0}, "on_each_pair's_order": {"agree": 10, "disagree": 0}}, "rev-vdW-DF2 against r²SCAN+rVV10": {"on_each_member's_sign": {"agree": 5, "disagree": 0}, "on_each_pair's_order": {"agree": 10, "disagree": 0}, "mean_difference": 0.106, "mean_absolute_difference_as_percent_of_the_mean_size": 11.6, "mean_absolute_difference_in_changes_between_members_as_percent_of_their_mean_size": 12.6}, "RPBE-D3 against r²SCAN+rVV10": {"on_each_member's_sign": {"agree": 5, "disagree": 0}, "on_each_pair's_order": {"agree": 10, "disagree": 0}, "mean_difference": 0.066, "mean_absolute_difference_as_percent_of_the_mean_size": 7.2, "mean_absolute_difference_in_changes_between_members_as_percent_of_their_mean_size": 9.8}, "HSE06-D3 against r²SCAN+rVV10": {"on_each_member's_sign": {"agree": 5, "disagree": 0}, "on_each_pair's_order": {"agree": 10, "disagree": 0}, "mean_difference": -0.062, "mean_absolute_difference_as_percent_of_the_mean_size": 6.8, "mean_absolute_difference_in_changes_between_members_as_percent_of_their_mean_size": 5.3}, "ωB97M-V against r²SCAN+rVV10": {"on_each_member's_sign": {"agree": 5, "disagree": 0}, "on_each_pair's_order": {"agree": 10, "disagree": 0}, "mean_difference": 0.028, "mean_absolute_difference_as_percent_of_the_mean_size": 4.8, "mean_absolute_difference_in_changes_between_members_as_percent_of_their_mean_size": 7.9}}}]}